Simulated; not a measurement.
{"formula": "KCe2S6", "space_group": "Immm", "property": "Bader charges", "method": {"name": "r²SCAN+rVV10, with Bader's analysis of the density", "program": "our DFT code", "known_error": "In our tests on over 100 crystals, our DFT code's and VASP's mean charges of an element differed by 0.01 e in the median, and by about 0.3 e at most, in perchlorates, where our DFT code's match a calculation with all the electrons."}, "notes": ["Sites are numbered by element in the order of the structure's list, and are given only where an element's atoms differ by 0.05 e or more.", "A Bader charge is not an oxidation state: in a salt it's usually smaller, and in an alloy it also counts how the atoms share the space.", "Our own script averages the atoms' charges, and gives any maximum of the density on a bond between two like atoms of a non-metal or metalloid to those atoms.", "Electrons between the atoms, as in an electride, count as an atom's unless the density has a maximum there.", "The remaining notes are on the crystal's structure and ground state.", "r²SCAN leaves the 4f electron of trivalent Ce at the Fermi level, which can make an insulator a metal. A partly filled 4f shell has several states in r²SCAN, and a calculation can end in one that is up to 0.1 eV per atom above the lowest.", "r²SCAN+rVV10 can give a metal moments that are too large, or that the real one lacks, and can choose the wrong order."], "caution": "The crystal's structure or ground state is in some doubt; see the notes after the results.", "structure": {"cell": {"a": 4.067, "b": 5.429, "c": 20.411}, "sites": [["K", "2a", 0, 0, 0], ["Ce", "4j", 0.5, 0, 0.3169], ["S", "4i", 0, 0, 0.2225], ["S", "8l", 0, 0.1915, 0.4022]], "relaxed_in": "r²SCAN+rVV10", "starting_structure": "a guess, made by putting other elements into another crystal's structure, and relaxing or resizing it with learned potentials"}, "values": {"mean_charges_e": {"K": 0.84, "Ce": 1.92, "S": -0.78}, "charges_of_unlike_sites_e": {"S1": -1.12, "S2": -0.61}, "mean_basin_volumes_Å3": {"K": 21.1, "Ce": 18.3, "S": 27.7}}, "ground_state": {"method": "r²SCAN+rVV10", "program": "our DFT code", "energy_above_hull_meV_per_atom": 0, "magnetic_order": "ferromagnetic", "kind_of_order_is_decided_in_this_method": false}, "notes_on_the_results": {"notes": ["The remaining notes are on the crystal's structure and ground state.", "The magnetic order is undecided, since the lowest states are too close to rank with confidence."]}, "run_times": {"this_property": ["Our DFT code, r²SCAN+rVV10 single point with Bader charges (9 atoms, 400 k-points, spin-polarised): 32 s on 16 vCPUs (AMD EPYC)."]}}